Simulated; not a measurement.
{"property": "how strain changes a point defect's energies", "host": "θ-Al2O3", "formula": "Al2O3", "defect": "Ga on a site of Al paired with a vacancy of O", "symbol": "Ga_Al–v_O", "method": "Plane-wave PAW DFT, in a supercell of 190 sites with one k-point away from Γ, Gaussian smearing of 0.01 eV and no symmetry, at 0 K and without vibrations, dispersion or spin–orbit coupling. Each charge starts from its own lowest site, structure and spin, which a search of many sites, rebonded shapes and random moves had found in r²SCAN and HSE06, without strain and with an older build. HSE06 relaxed the atoms to 0.005 eV/Å without strain, and to 0.01 at each strain of the series. DD-r²SCAN and r²SCAN each moved the atoms again, without strain. Each method has its own lattice and elastic constants, and its cutoff's middle is 510 eV in HSE06, 570 eV in DD-r²SCAN and 570 eV in r²SCAN. DD-r²SCAN is a dielectric-dependent global hybrid on r²SCAN, whose 33.2% of exact exchange is the inverse of r²SCAN's optical permittivity. Each relaxed cell was searched for lower electronic states, with an open shell's net spin held. A strained one starts from the unstrained structure and magnetic order, so another form may come lower under strain. Dipoles come from the stress less the perfect supercell's, averaged over the defect's own symmetry. Charged formation energies have Kumagai and Oba's correction, with r²SCAN's static permittivity and its slope in the strain. Their dipoles take the band edge's own slope, in place of the program's estimated offset.", "known_error": "Against measurements, and as a share of their mean size, HSE06 missed the volumes of 12 dopants in Si, Ge, GaAs and diamond by 20% on average, the pressure shifts of 16 levels in Si, Ge, GaAs and InP by 19%, and the traceless dipoles of 6 defects in Si and diamond by 26%, with every clear sign right. Most of those levels' shifts are largely the band's own. No other host was checked, and so no oxide or nitride.", "definitions": "Strain and stress are positive in tension. The conventional cell's a lies along x and its b in the plane of x and y, and tensors are listed as xx, yy, zz, yz, xz and xy. The elastic dipole is minus the formation energy's slope in the strain, with the atoms' chemical potentials fixed. The relaxation volume is that energy's slope in the pressure, where 1 Å³ is 6.24 meV/GPa. It's the crystal's change of volume at a fixed number of sites. An atom's listed neighbours are only its nearest, and may leave out bonds that are over about a tenth longer. So these volumes and the series leave out the new site that a vacancy's atom may take elsewhere, which its formation volume and enthalpy would include. A charged defect's values depend on where its electrons go, and have the Fermi level tied to the valence band's top unless they name the conduction band. Where a strain splits either edge, dipoles and slopes take its mean, while the series takes the highest valence state and the lowest conduction one. Under biaxial strain the crystal is a film on the named plane with a free face, and under uniaxial stress a bar along the named direction with free sides, both by linear elasticity. The values hold only for the printed form and its copies under the host's symmetry. Any form on an unlike site or along an unlike bond wasn't strained, though it can lie close in energy and have slopes of the other sign.", "notes": ["By the search it can also take the charge +2, at which it wasn't strained.", "All the methods share a supercell and k-point that needn't have the host's symmetry. Where an unpaired electron has nearly equal orbitals to choose from, that can pick one or turn the dipole."], "host_crystal": {"space_group": "C2/m", "a_b_c_Å": {"HSE06": [11.802, 2.908, 5.615], "DD-r²SCAN": [11.706, 2.886, 5.578], "r²SCAN": [11.809, 2.91, 5.621]}, "β_in_HSE06_degrees": 104.1, "volume_per_atom_Å3": {"HSE06": 9.35, "DD-r²SCAN": 9.14, "r²SCAN": 9.37}, "bulk_modulus_GPa": {"HSE06": 203, "DD-r²SCAN": 219, "r²SCAN": 203}, "elastic_constants_in_HSE06_GPa": {"C11": 295, "C12": 123, "C13": 148, "C15": -30, "C22": 427, "C23": 72, "C25": 16, "C33": 443, "C35": 16, "C44": 81, "C46": 23, "C55": 112, "C66": 132}, "band_gap_eV": {"HSE06": 6.6, "DD-r²SCAN": 8.9, "r²SCAN": 5.57}, "gap_under_pressure_meV_per_GPa": {"HSE06": 45.4, "DD-r²SCAN": 45.2, "r²SCAN": 44.9}, "dipole_to_add_per_unit_charge_for_the_conduction_band_in_HSE06_eV": [8.7, 9.1, 10.5, 0.0, -1.7, 0.0]}, "states": [{"charge": 0, "net_spin_μB": 0, "structure_in_HSE06": {"point_group_within_0.1_Å": "1", "in_words": "One Ga has 3 O at 1.89 to 1.96 Å and 1 Al at 2.53 Å, and lies 0.32 Å from a site of Al, which in the perfect crystal has 4 neighbours at a mean 1.76 Å. A site of O, which in the perfect crystal has 3 neighbours at a mean 1.79 Å, is empty, with 1 Ga at 1.44 Å, 1 Al at 1.67 Å and 1 Al at 2.01 Å from its middle.", "nearest_atoms_Å": ["Ga -0.40 0.59 -0.13", "Al -0.55 -1.94 -0.16", "O 0.42 2.27 0.14", "O -0.95 0.86 -1.91", "O -1.87 0.86 1.14", "Al 2.37 -0.58 0.49"]}, "Bader_charges_and_volumes_in_HSE06": "Ga +0.75 e and 15.4 Å³; the perfect host's Al +2.58 e and 3.3 Å³; the perfect host's O -1.72 e and 13.4 Å³", "elastic_dipole_eV": {"HSE06": [2.8, -5.7, 1.7, 0.1, 0.5, 0.4], "DD-r²SCAN": [2.6, -6.1, 1.7, 0.1, 0.5, 0.4], "r²SCAN": [2.6, -6.0, 1.7, 0.1, 0.5, 0.4]}, "relaxation_volume_Å3": {"HSE06": -0.1, "DD-r²SCAN": -0.2, "r²SCAN": -0.2}, "slopes_of_the_formation_energy": {"meV_per_%_of_biaxial_strain": {"(0 0 1)": {"HSE06": 37, "DD-r²SCAN": 43, "r²SCAN": 41}}, "meV_per_%_of_strain_under_uniaxial_stress": {"[1 0 0]": {"HSE06": -38, "DD-r²SCAN": -37, "r²SCAN": -37}}}}, {"charge": -1, "net_spin_μB": 1, "structure_in_HSE06": {"point_group_within_0.04_Å": "1", "in_words": "One Ga has 3 O at 1.91 to 1.99 Å and 1 Al at 2.42 Å, and lies 0.28 Å from a site of Al, which in the perfect crystal has 4 neighbours at a mean 1.76 Å. A site of O, which in the perfect crystal has 3 neighbours at a mean 1.79 Å, is empty, with 1 Al at 1.50 Å, 1 Ga at 1.52 Å and 1 Al at 1.90 Å from its middle. The largest moments, in μB, are 0.23 on Al, 0.19 on Al and 0.17 on Ga.", "nearest_atoms_Å": ["Ga -0.46 0.59 -0.15", "Al -0.36 -1.83 -0.10", "Al 2.33 -0.64 0.47", "O -0.93 0.91 -1.97", "O 0.46 2.26 0.15", "O -1.87 0.91 1.22"]}, "Bader_charges_and_volumes_in_HSE06": "Ga +0.71 e and 14.4 Å³", "elastic_dipole_eV": {"HSE06": [5.1, -1.1, 6.7, -0.9, -1.9, -3.7], "DD-r²SCAN": [4.9, -1.7, 6.8, -1.0, -1.9, -3.9], "r²SCAN": [5.1, -1.3, 6.6, -1.0, -1.7, -3.7]}, "relaxation_volume_Å3": {"HSE06": 2.8, "DD-r²SCAN": 2.4, "r²SCAN": 2.7}, "relaxation_volume_with_the_Fermi_level_at_the_conduction_band_Å3": {"HSE06": -4.5, "DD-r²SCAN": -4.8, "r²SCAN": -4.5}, "slopes_of_the_formation_energy": {"meV_per_%_of_biaxial_strain": {"(0 0 1)": {"HSE06": -3, "DD-r²SCAN": 6, "r²SCAN": -1}}, "meV_per_%_of_strain_under_uniaxial_stress": {"[1 0 0]": {"HSE06": -27, "DD-r²SCAN": -25, "r²SCAN": -28}}}}, {"charge": -2, "net_spin_μB": 0, "structure_in_HSE06": {"point_group_within_0.1_Å": "m", "in_words": "One Ga has 5 O at 2.16 to 2.38 Å, and lies 0.26 Å from a site of Al, which in the perfect crystal has 6 neighbours at a mean 1.92 Å. A site of O, which in the perfect crystal has 3 neighbours at a mean 1.79 Å, is empty, with 2 Al at 1.61 Å and 1 Ga at 1.65 Å from its middle. The host's other largest moves are O by 0.38 Å and O by 0.37 Å.", "nearest_atoms_Å": ["Ga 0.82 0.00 0.08", "Al -1.81 1.23 -0.39", "Al -1.81 -1.23 -0.39", "O 1.58 -1.71 -1.01", "O 1.58 1.71 -1.01", "O 2.90 0.00 0.96", "O 0.91 -1.70 1.74", "O 0.91 1.70 1.74"]}, "Bader_charges_and_volumes_in_HSE06": "Ga +0.77 e and 14.1 Å³", "elastic_dipole_eV": {"HSE06": [12.4, 10.0, 15.3, 0.0, -3.5, 0.0], "DD-r²SCAN": [12.4, 10.2, 15.9, 0.0, -3.9, 0.0], "r²SCAN": [12.3, 9.8, 15.1, 0.0, -3.2, 0.0]}, "relaxation_volume_Å3": {"HSE06": 9.7, "DD-r²SCAN": 9.1, "r²SCAN": 9.6}, "relaxation_volume_with_the_Fermi_level_at_the_conduction_band_Å3": {"HSE06": -4.9, "DD-r²SCAN": -5.4, "r²SCAN": -4.8}, "slopes_of_the_formation_energy": {"meV_per_%_of_biaxial_strain": {"(0 0 1)": {"HSE06": -140, "DD-r²SCAN": -137, "r²SCAN": -139}}, "meV_per_%_of_strain_under_uniaxial_stress": {"[1 0 0]": {"HSE06": -40, "DD-r²SCAN": -36, "r²SCAN": -41}}}}], "levels": [{"transition": "(0/-1)", "above_the_valence_band_eV": {"HSE06": 6.34, "DD-r²SCAN": 7.65, "r²SCAN": 5.43}, "growth_of_its_distance_from_the_valence_band_meV_per_GPa": {"HSE06": 18, "DD-r²SCAN": 17, "r²SCAN": 18}, "growth_of_its_distance_from_the_conduction_band_meV_per_GPa": {"HSE06": 28, "DD-r²SCAN": 29, "r²SCAN": 26}}, {"transition": "(-1/-2)", "notes": ["These charges' lowest forms are different centres, on unlike sites, along unlike axes or with their parts exchanged. So this level and its shifts hold only if the defect can move from one to the other.", "In r²SCAN it lies outside the gap."], "above_the_valence_band_eV": {"HSE06": 6.41, "DD-r²SCAN": 8.05, "r²SCAN": 5.62}, "growth_of_its_distance_from_the_valence_band_meV_per_GPa": {"HSE06": 43, "DD-r²SCAN": 42, "r²SCAN": 43}, "growth_of_its_distance_from_the_conduction_band_meV_per_GPa": {"HSE06": 2, "DD-r²SCAN": 3, "r²SCAN": 2}}], "agreement_of_the_methods": "Each of the defect's volumes and slopes has 3 methods. Of the 12 that aren't close to zero, they agree on every sign, and their range is a median 8% of the largest size. They agree on the order of the charges' volumes. With r²SCAN in a supercell of 380 sites with its own shape and k-point, the relaxation volume of the charge 0 is -0.2 Å³ against -0.2, which differs by 0% of the host's volume per atom. Its dipole's components change by up to 0.1 eV and its principal values by 0.1, of at most 6.0. With r²SCAN in a supercell of 380 sites with its own shape and k-point, the relaxation volume of the charge -1 is 2.7 Å³ against 2.7, which differs by 0% of the host's volume per atom. Its dipole's components change by up to 0.1 eV and its principal values by 0.0, of at most 8.0. With r²SCAN in a supercell of 380 sites with its own shape and k-point, the relaxation volume of the charge -2 is 9.5 Å³ against 9.6, which differs by 1% of the host's volume per atom. Its dipole's components change by up to 0.2 eV and its principal values by 0.2, of at most 17.2.", "series_in_HSE06": {"hydrostatic_pressure": {"volume_change_%": [-1.5, 0.0, 1.5], "pressure_GPa": [3.14, 0.0, -2.96], "band_gap_eV": [6.74, 6.601, 6.464], "charge_0": {"change_in_formation_energy_meV": [-5, 0, -3], "mean_distance_from_Ga_to_its_3_nearest_O_Å": [1.903, 1.913, 1.923], "mean_distance_from_an_empty_site_of_O_to_its_neighbours_Å": [1.689, 1.708, 1.726]}, "charge_-1": {"change_in_formation_energy_meV": [49, 0, -57], "mean_distance_from_Ga_to_its_3_nearest_O_Å": [1.93, 1.941, 1.952], "mean_distance_from_an_empty_site_of_O_to_its_neighbours_Å": [1.624, 1.64, 1.655]}, "charge_-2": {"change_in_formation_energy_meV": [178, 0, -186], "mean_distance_from_Ga_to_its_5_nearest_O_Å": [2.252, 2.268, 2.286], "mean_distance_from_an_empty_site_of_O_to_its_neighbours_Å": [1.609, 1.622, 1.635]}, "(0/-1)_above_the_valence_band_eV": [6.389, 6.335, 6.281], "(-1/-2)_between_different_centres_above_the_valence_band_eV": [6.541, 6.413, 6.284]}, "biaxial_strain_on_(0 0 1)": {"strain_%": [-2.0, -1.0, 0.0, 1.0, 2.0], "stress_GPa": [-8.42, -4.26, 0.0, 4.25, 8.42], "volume_change_per_unit_strain": 1.5, "band_gap_eV": [6.832, 6.719, 6.601, 6.475, 6.341], "rise_of_the_valence_top_beyond_its_mean_slope_meV": [-4, 0, 0, 0, -1], "charge_0": {"change_in_formation_energy_meV": [-91, -42, 0, 31, 49], "mean_distance_from_Ga_to_its_3_nearest_O_Å": [1.9, 1.906, 1.913, 1.921, 1.929], "mean_distance_from_an_empty_site_of_O_to_its_neighbours_Å": [1.669, 1.687, 1.708, 1.729, 1.752]}, "charge_-1": {"change_in_formation_energy_meV": [-23, -6, 0, -10, -41], "mean_distance_from_Ga_to_its_3_nearest_O_Å": [1.929, 1.934, 1.941, 1.948, 1.956], "mean_distance_from_an_empty_site_of_O_to_its_neighbours_Å": [1.607, 1.622, 1.64, 1.658, 1.678]}, "charge_-2": {"change_in_formation_energy_meV": [201, 117, 0, -148, -321], "mean_distance_from_Ga_to_its_5_nearest_O_Å": [2.237, 2.252, 2.268, 2.287, 2.305], "mean_distance_from_an_empty_site_of_O_to_its_neighbours_Å": [1.592, 1.606, 1.622, 1.64, 1.659]}, "(0/-1)_above_the_valence_band_eV": [6.404, 6.371, 6.335, 6.294, 6.245], "(-1/-2)_between_different_centres_above_the_valence_band_eV": [6.636, 6.536, 6.413, 6.276, 6.133], "notes": ["At +1% and +2%, the two levels of the charge -1 are in reverse order, so these forms give it no stable range there, though another of its centres might."]}, "uniaxial_stress_along_[1 0 0]": {"strain_%": [-1.0, 0.0, 1.0], "stress_GPa": [-2.06, 0.0, 2.1], "volume_change_per_unit_strain": 0.44, "band_gap_eV": [6.627, 6.601, 6.574], "charge_0": {"change_in_formation_energy_meV": [35, 0, -42], "mean_distance_from_Ga_to_its_3_nearest_O_Å": [1.91, 1.913, 1.915], "mean_distance_from_an_empty_site_of_O_to_its_neighbours_Å": [1.693, 1.708, 1.722]}, "charge_-1": {"change_in_formation_energy_meV": [24, 0, -28], "mean_distance_from_Ga_to_its_3_nearest_O_Å": [1.939, 1.941, 1.942], "mean_distance_from_an_empty_site_of_O_to_its_neighbours_Å": [1.629, 1.64, 1.65]}, "charge_-2": {"change_in_formation_energy_meV": [30, 0, -40], "mean_distance_from_Ga_to_its_5_nearest_O_Å": [2.263, 2.268, 2.275], "mean_distance_from_an_empty_site_of_O_to_its_neighbours_Å": [1.617, 1.622, 1.628]}, "(0/-1)_above_the_valence_band_eV": [6.324, 6.335, 6.349], "(-1/-2)_between_different_centres_above_the_valence_band_eV": [6.419, 6.413, 6.402]}}, "run_times": ["HSE06 relaxation and search for lower states of the perfect supercell, in the DFT code (190 atoms): 25 s on one H200.", "HSE06 relaxation and search for lower states, in the DFT code, 3 runs (189 atoms): 26 to 30 s each on one H100.", "HSE06 relaxations and searches for lower states under strain of the perfect supercell, in the DFT code, 3 runs (190 atoms): 43 to 73 s each on one H200.", "HSE06 relaxations and searches for lower states under strain, in the DFT code, 3 runs (189 atoms): 150 to 181 s each on one H100.", "DD-r²SCAN relaxation and search for lower states of the perfect supercell, in the DFT code (190 atoms): 34 s on one H200.", "DD-r²SCAN relaxation and search for lower states, in the DFT code, 3 runs (189 atoms): 36 to 42 s each on one H100.", "r²SCAN relaxation and search for lower states of the perfect supercell, in the DFT code (190 atoms): 121 s on 8 vCPUs (AMD EPYC).", "r²SCAN relaxation and search for lower states, in the DFT code, 3 runs (189 atoms): 140 to 342 s each on 8 vCPUs (AMD EPYC 9755).", "r²SCAN relaxation and search for lower states of the perfect supercell, in the DFT code (380 atoms): 259 s on 16 vCPUs (AMD EPYC).", "r²SCAN relaxation and search for lower states, in the DFT code, 3 runs (379 atoms): 421 to 941 s each on 16 vCPUs (AMD EPYC 9755)."]}